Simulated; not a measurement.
{"title": "Ordered monolayers of R–PO(OH)₂ (R = dodecyl) on bare AlN(10-10)", "method": "Plane-wave PAW DFT in VASP 6.6.1, at 0 K with no vibrations. rev-vdW-DF2 relaxed the structures, and r²SCAN+rVV10, optB88-vdW and BEEF-vdW are single points on those. The three vdW-DFs use VASP's recommended PAW datasets at 500 eV, and r²SCAN+rVV10 harder ones at 600 eV. The single points have real-space projectors, a dipole correction and on a metal a finer mesh of k-points than the relaxations. Smearing is Gaussian, of 0.15 eV on a metal and otherwise 0.03, and energies are extrapolated to none. At each density, rigid molecules with extended chains were packed from random starts, the learned potential PET-MAD-S with D3 relaxed and varied the best of those, and DFT relaxed the lowest few. The free molecule is the lowest of up to four conformers, with its chain extended. A second search on the potential began from the lowest arrangements of the heads and their protons that it had found with ethyl tails. Where a layer seemed to lie too high it had a further start, which was built from a like layer with another tail or on a like face, or came from a longer search on the potential.", "known_errors": "This kind of calculation missed our marks against measured monolayers, each of which was compared at its measured density, or else at the one with the lowest energy per molecule. For 33 layers the change of work function was off by 0.5 to 0.6 eV (69 to 87%, by the functional), mostly too negative, which is about as poor as guessing one value. Only 8 of those were measured from a clean face, and there rev-vdW-DF2 was off by 0.4 eV (56%). The tilts of 22 were off by 23° (109%), mostly too large. The thicknesses of 13 were off by 18%, and the densities of 18 by 19%, both mostly too small. The energies are unchecked. A second, harder search of 55 random layers found a packing over 0.1 eV lower for 3 of them, by up to 0.3 eV (16%). It moved their changes of work function, which depend strongly on the packing, by about 0.14 eV (12%) on average, and by up to 1.6 eV. Finer k-points moved 16 layers' energies by at most 0.02 eV (0.3% on average). The layer is a perfect crystal with at most three molecules in its cell, on a flat face. So small a cell can space the heads unevenly, which overstates a layer's crowding. A real layer has disordered chains, domains and pinholes, and may rebuild the face, as thiolates do on Cu, Ag and Au by binding adatoms. The search started from the stated form of the head, with acidic protons free to move, so another form may be lower. No barrier to forming the layer, or to its falling apart, was calculated. The energies leave out the entropy that a gas loses on binding, and any solvent, so they don't by themselves say which density forms. ", "face": {"name": "bare AlN(10-10)", "made": "The slab was cut from the bulk crystal, with 4 bilayers and a bare, relaxed back. The lowest 2 are held. It keeps the lattice constants of r²SCAN+rVV10, and was relaxed again in each layer's own cell."}, "molecule": {"formula": "C₁₂H₂₇O₃P", "smiles": "OP(=O)(O)CCCCCCCCCCCC", "R": "dodecyl"}, "equation": "R–PO(OH)₂ → RPO₃H* + H*", "notation": "* marks what is on the face, and a negative energy is downhill from the clean face and the gas. The H* is on one of the face's anions. A tilt is from the face's normal, and the thickness runs from the clean face's highest atom to each molecule's highest, both other than H, and is averaged over the cell's molecules. The change of work function is that of the vacuum level over the face, against that under the slab. It leaves out band bending.", "layers": [{"molecules_per_nm²": 4.32, "area_per_molecule_Å²": 23.2, "molecules_in_the_cell": 2, "k_points": "2×4", "energy_of_the_equation_per_molecule_eV": {"rev-vdW-DF2": -6.54, "r²SCAN+rVV10": -6.97, "optB88-vdW": -7.18, "BEEF-vdW": -6.0}, "energy_per_area_in_rev-vdW-DF2_eV_per_nm²": -28.3, "change_of_work_function_eV": {"rev-vdW-DF2": -1.21, "r²SCAN+rVV10": -1.15, "optB88-vdW": -1.2, "BEEF-vdW": -1.06}, "tilt_of_each_tail_degrees": [41, 44], "thickness_Å": 14.6, "gauche_bonds_within_the_cell's_tails": 0, "each_molecule's_bonds_to_the_face_Å": ["O–Al 1.80, O–Al 1.83, O–Al 1.86", "O–Al 1.78, O–Al 1.84, O–Al 1.86"], "packings_relaxed_with_the_potential": 480, "DFT's_other_packings_above_it_eV_per_molecule": [0.05, 0.07, 0.43], "doubts": ["Some of these results are doubtful; see the notes after them."], "notes_on_the_results": {"doubts": ["Protons moved as it relaxed. In each cell the molecules have given 4 to the face, where by the equation they give 2. The values are of the relaxed structure.", "The molecules have pulled 1 Al a cell out of the face, so they may go on to etch it."]}}, {"molecules_per_nm²": 3.24, "area_per_molecule_Å²": 30.9, "molecules_in_the_cell": 1, "k_points": "3×3", "energy_of_the_equation_per_molecule_eV": {"rev-vdW-DF2": -7.4, "r²SCAN+rVV10": -7.8, "optB88-vdW": -7.97, "BEEF-vdW": -7.01}, "energy_per_area_in_rev-vdW-DF2_eV_per_nm²": -24.0, "change_of_work_function_eV": {"rev-vdW-DF2": 0.61, "r²SCAN+rVV10": 0.74, "optB88-vdW": 0.64, "BEEF-vdW": 0.82}, "tilt_of_each_tail_degrees": [53], "thickness_Å": 12.0, "gauche_bonds_within_the_cell's_tails": 0, "each_molecule's_bonds_to_the_face_Å": ["O–Al 1.75, O–Al 1.76"], "packings_relaxed_with_the_potential": 239, "DFT's_other_packings_above_it_eV_per_molecule": [0.02, 0.16], "notes_on_the_results": {"doubts": ["Protons moved as it relaxed. In each cell the molecules have given 2 to the face, where by the equation they give 1. The values are of the relaxed structure."]}}, {"molecules_per_nm²": 2.59, "area_per_molecule_Å²": 38.6, "molecules_in_the_cell": 2, "k_points": "2×3", "energy_of_the_equation_per_molecule_eV": {"rev-vdW-DF2": -7.29, "r²SCAN+rVV10": -7.69, "optB88-vdW": -7.87, "BEEF-vdW": -6.93}, "energy_per_area_in_rev-vdW-DF2_eV_per_nm²": -18.9, "change_of_work_function_eV": {"rev-vdW-DF2": 1.11, "r²SCAN+rVV10": 1.23, "optB88-vdW": 1.14, "BEEF-vdW": 1.28}, "tilt_of_each_tail_degrees": [63, 62], "thickness_Å": 9.8, "gauche_bonds_within_the_cell's_tails": 0, "each_molecule's_bonds_to_the_face_Å": ["O–Al 1.75, O–Al 1.77", "O–Al 1.75, O–Al 1.76"], "packings_relaxed_with_the_potential": 480, "DFT's_other_packings_above_it_eV_per_molecule": [0.11, 0.14], "notes_on_the_results": {"doubts": ["Protons moved as it relaxed. In each cell the molecules have given 4 to the face, where by the equation they give 2. The values are of the relaxed structure."]}}], "between_the_densities": {"molecules_per_nm²_with_the_lowest_energy_per_molecule": {"rev-vdW-DF2": 3.24, "r²SCAN+rVV10": 3.24, "optB88-vdW": 3.24, "BEEF-vdW": 3.24}, "one_density_is_within_0.05_eV_of_the_lowest_in_every_method": true, "energy_of_each_added_molecule_eV": {"from 2.59 to 3.24 per nm²": {"rev-vdW-DF2": -7.8, "r²SCAN+rVV10": -8.2, "optB88-vdW": -8.3, "BEEF-vdW": -7.3}, "from 3.24 to 4.32 per nm²": {"rev-vdW-DF2": -4.0, "r²SCAN+rVV10": -4.5, "optB88-vdW": -4.8, "BEEF-vdW": -3.0}}, "note": "An added molecule's energy is a small difference between two layers, which magnifies their errors several times."}, "structure_of_one_layer": {"molecules_per_nm²": 4.32, "cell_Å": [[8.213, 4.386, 0.0], [-2.343, 4.386, 0.0], [0.0, 0.0, 48.0]], "atoms_Å": ["Al 4.04 2.31 1.20 held", "N 3.22 3.86 1.00 held", "Al 4.31 5.10 1.76 held", "N 3.42 6.78 1.84 held", "Al 5.47 2.94 3.68 held", "N 4.58 4.61 3.64 held", "Al 5.67 5.85 4.51 held", "N 4.78 7.53 4.53 held", "Al 6.84 3.66 6.35", "N 5.95 5.34 6.33", "Al -1.17 2.21 7.22", "N -2.07 3.88 7.24", "Al -2.36 4.43 9.02", "N -0.91 1.69 9.03", "Al 0.22 2.97 9.88", "N -0.72 4.61 9.89", "Al 6.78 3.77 1.20 held", "N 5.96 5.32 1.00 held", "Al -1.16 2.18 1.76 held", "N -2.06 3.85 1.84 held", "Al -0.01 0.02 3.68 held", "N -0.90 1.68 3.64 held", "Al 0.20 2.93 4.51 held", "N -0.70 4.60 4.53 held", "Al 1.37 0.76 6.35", "N 0.47 2.43 6.32", "Al 1.57 3.67 7.28", "N 0.67 5.35 7.26", "Al 0.35 5.95 9.06", "N 1.80 3.16 9.02", "Al 1.93 6.13 11.94", "N 2.00 6.05 10.02", "Al 1.31 0.85 1.20 held", "N 0.48 2.39 1.00 held", "Al 1.58 3.64 1.76 held", "N 0.68 5.31 1.84 held", "Al 2.73 1.48 3.68 held", "N 1.84 3.15 3.64 held", "Al 2.93 4.39 4.51 held", "N 2.04 6.07 4.53 held", "Al 4.09 2.20 6.35", "N 3.21 3.88 6.33", "Al 4.30 5.11 7.21", "N 3.41 6.79 7.27", "Al 3.11 7.25 9.08", "N 4.67 4.59 9.02", "Al 5.71 5.88 9.94", "N 4.79 7.52 9.90", "O 0.27 2.51 11.62", "P 1.37 2.90 12.64", "O 2.54 1.91 12.49", "O 1.77 4.36 12.49", "C 0.73 2.60 14.29", "C -0.36 3.53 14.80", "C -0.82 3.10 16.20", "C -1.94 3.94 16.79", "C -2.48 3.35 18.10", "C -3.56 4.19 18.76", "C -4.16 3.55 20.01", "C -5.24 4.40 20.67", "C -5.83 3.77 21.93", "C -6.91 4.62 22.59", "C -7.51 3.98 23.84", "C -8.59 4.84 24.49", "H 2.24 5.05 9.83", "H 0.38 1.55 14.29", "H 1.61 2.63 14.97", "H 0.01 4.57 14.82", "H -1.22 3.52 14.10", "H -1.14 2.04 16.16", "H 0.05 3.12 16.88", "H -1.59 4.97 16.97", "H -2.77 4.02 16.06", "H -2.88 2.33 17.89", "H -1.65 3.20 18.81", "H -3.15 5.19 19.01", "H -4.38 4.39 18.03", "H -3.35 3.35 20.74", "H -4.58 2.56 19.75", "H -6.05 4.59 19.94", "H -4.82 5.39 20.92", "H -5.02 3.58 22.66", "H -6.24 2.77 21.68", "H -6.50 5.61 22.84", "H -7.72 4.81 21.85", "H -7.92 2.99 23.58", "H -6.70 3.79 24.57", "H -9.41 5.04 23.78", "H -8.19 5.81 24.81", "H -9.03 4.35 25.38", "O 6.76 -0.81 12.13", "P 7.16 0.58 12.58", "O 8.31 1.08 11.65", "O 6.03 1.62 12.55", "C 7.84 0.50 14.24", "C 6.89 -0.04 15.32", "C 5.80 0.93 15.78", "C 5.11 0.45 17.06", "C 4.03 1.38 17.60", "C 3.41 0.88 18.91", "C 2.34 1.80 19.50", "C 1.72 1.25 20.78", "C 0.64 2.15 21.39", "C 0.02 1.58 22.66", "C -1.07 2.46 23.26", "C -1.67 1.90 24.55", "H 4.62 7.81 10.88", "H 8.73 -0.15 14.16", "H 8.20 1.51 14.51", "H 6.43 -0.98 14.96", "H 7.50 -0.32 16.20", "H 6.25 1.93 15.96", "H 5.05 1.08 14.98", "H 4.67 -0.56 16.88", "H 5.88 0.30 17.85", "H 4.46 2.39 17.76", "H 3.23 1.50 16.84", "H 2.98 -0.13 18.75", "H 4.22 0.75 19.66", "H 1.54 1.95 18.74", "H 2.77 2.80 19.69", "H 2.52 1.09 21.53", "H 1.29 0.25 20.59", "H -0.15 2.32 20.64", "H 1.07 3.15 21.60", "H -0.40 0.58 22.45", "H 0.81 1.42 23.42", "H -0.66 3.47 23.45", "H -1.88 2.60 22.51", "H -0.89 1.80 25.33", "H -2.10 0.90 24.39", "H -2.46 2.55 24.95", "H -0.86 4.89 10.88", "H 3.75 4.39 9.45"]}, "run_times": ["rev-vdW-DF2 relaxation of a molecule in VASP, with the learned potential PET-MAD-S choosing the steps, 4 runs (43 atoms): 391 to 605 s each on 32 vCPUs (AMD EPYC, Intel Xeon).", "single points of a molecule in VASP, in rev-vdW-DF2, optB88-vdW, BEEF-vdW (43 atoms): 412 s on 32 vCPUs (AMD EPYC).", "single points of a molecule in VASP, in r²SCAN+rVV10 (43 atoms): 683 s on 32 vCPUs (AMD EPYC).", "search over packings with the learned potential PET-MAD-S and D3, 21 runs (74 to 166 atoms): 721 to 2,432 s each on 32 vCPUs (AMD EPYC, Intel Xeon).", "rev-vdW-DF2 relaxation in VASP, with the learned potential PET-MAD-S choosing the steps, 13 runs (75 to 166 atoms): 258 to 1,705 s each on 32 vCPUs (AMD EPYC, Intel Xeon).", "rev-vdW-DF2 relaxation in VASP, with the learned potential PET-MAD-S choosing the steps, 5 runs (32 to 48 atoms): 266 to 3,551 s each on 16 vCPUs (AMD EPYC, Intel Xeon).", "single points in VASP, in rev-vdW-DF2, optB88-vdW, BEEF-vdW, 4 runs (75 to 166 atoms): 296 to 985 s each on 32 vCPUs (AMD EPYC, Intel Xeon).", "single points in VASP, in r²SCAN+rVV10, 6 runs (32 to 166 atoms): 357 to 1,585 s each on 32 vCPUs (AMD EPYC, Intel Xeon).", "single points in VASP, in rev-vdW-DF2, with spin, 3 runs (75 to 166 atoms): 213 to 1,051 s each on 32 vCPUs (AMD EPYC, Intel Xeon).", "single points in VASP, in rev-vdW-DF2, optB88-vdW, BEEF-vdW, 2 runs (32 to 48 atoms): 349 to 915 s each on 16 vCPUs (AMD EPYC).", "search over packings with the learned potential PET-MAD-S and D3, 10 runs (45 to 75 atoms): 270 to 699 s each on 16 vCPUs (AMD EPYC, Intel Xeon)."]}